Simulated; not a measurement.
{"series": "Wet etching by H₃PO₄ with H₃O⁺, with 3 further water molecules: Si–OSiH₃, with F or OSiH₃ on the centre", "what_changes": "the number of OSiH₃ groups on the centre", "about": "These values are gathered from the members' own records, and the series may have further members that aren't given here. A pair of members is compared in the methods that have both. The methods disagree on it if two put it in opposite orders, each by more than any stated margin, and it's otherwise too close to tell if one is within that margin. Signs are counted likewise. A percentage is null where the mean size is within the margin. Agreement between methods doesn't show that they're right.", "quantities": [{"quantity": "the free-energy barrier at 25 °C, in kJ/mol, as the largest rise from the separate reactants, their complex or an intermediate", "methods_and_checks": ["Each cluster is a free molecule, whose name gives the bond that breaks after a dash, or as atoms 1 and 2 of its SMILES, and one step's rate isn't a film's etch rate. The functionals' values are def2-TZVPD single points by PySCF 2.15.1, in SMD water unless another continuum is named, on B3LYP-D4's structures, which a learned potential proposed, and with B3LYP-D4's vibrations. Any CCSD(T) is Psi4 1.11's DLPNO, with MP2's correction to the basis limit and ωB97M-V's solvation. The separate reactants are the cluster alone, and the etchant with its waters, each at 1 mol/L but for water, which is pure. Every method's barrier is along the path whose top is the lowest found by ωB97M-V, though it may start from a minimum beside that path, and every method's highest free energy is on that same path, which needn't be the lowest by the other methods. These calculations missed their check against measurements. ωB97M-V's barriers are 13 kJ/mol (17%) off on average for molecules in water, and order 49 of 53 clearly different pairs rightly, but its differences are about as far off as the measured ones are large. Against films' etch rates it's 27 kJ/mol (30%) off for Si, Ge and their compounds, and 44 (54%) too low for metals' oxides. It orders only 24 of 35 clear pairs of films rightly, and wrongly makes nitride faster than silica in dilute HF, and Ge slower than Si in H₂O₂.", "The etchant's parts start together, and the cost of bringing them together from a dilute bath is left out."], "members": [{"member": "SiF₃–OSiH₃", "note": "Associative. Its zero leaves out the coming together of H₃PO₄ and H₃O⁺ from a dilute bath, whose free energy is +10 kJ/mol by ωB97M-V at 1 mol/L, from three waters round each. Its record lists a doubt.", "ωB97M-V": 66.5, "PBE0-D3(BJ)": 61.6, "r²SCAN-D4": 60.2, "LC-ωPBE-D3(BJ)": 67.1, "ωB97M-V in C-PCM": 87.1}, {"member": "Si(OSiH₃)F₂–OSiH₃", "note": "Associative. Its zero leaves out the coming together of H₃PO₄ and H₃O⁺ from a dilute bath, whose free energy is +10 kJ/mol by ωB97M-V at 1 mol/L, from three waters round each.", "ωB97M-V": 75.6, "PBE0-D3(BJ)": 75.6, "r²SCAN-D4": 74.2, "LC-ωPBE-D3(BJ)": 79.1, "ωB97M-V in C-PCM": 103.5}, {"member": "Si(OSiH₃)₂F–OSiH₃", "note": "Associative. Its zero leaves out the coming together of H₃PO₄ and H₃O⁺ from a dilute bath, whose free energy is +10 kJ/mol by ωB97M-V at 1 mol/L, from three waters round each.", "ωB97M-V": 74.7, "PBE0-D3(BJ)": 73.9, "r²SCAN-D4": 74.0, "LC-ωPBE-D3(BJ)": 74.7, "ωB97M-V in C-PCM": 90.7}, {"member": "Si(OSiH₃)₃–OSiH₃", "note": "Associative. Its zero leaves out the coming together of H₃PO₄ and H₃O⁺ from a dilute bath, whose free energy is +10 kJ/mol by ωB97M-V at 1 mol/L, from three waters round each.", "ωB97M-V": 86.8, "PBE0-D3(BJ)": 87.0, "r²SCAN-D4": 91.3, "LC-ωPBE-D3(BJ)": 84.3, "ωB97M-V in C-PCM": 102.9}], "agreement": {"margin": 4.0, "all methods": {"on_each_member's_sign": {"agree": 4, "disagree": 0}, "on_each_pair's_order": {"agree": 3, "disagree": 0, "too_close_to_tell": 3}}, "PBE0-D3(BJ) against ωB97M-V": {"on_each_member's_sign": {"agree": 4, "disagree": 0}, "on_each_pair's_order": {"agree": 5, "disagree": 0, "too_close_to_tell": 1}, "mean_difference": -1.37, "mean_absolute_difference_as_percent_of_the_mean_size": 1.9, "mean_absolute_difference_in_changes_between_members_as_percent_of_their_mean_size": 26.1}, "r²SCAN-D4 against ωB97M-V": {"on_each_member's_sign": {"agree": 4, "disagree": 0}, "on_each_pair's_order": {"agree": 5, "disagree": 0, "too_close_to_tell": 1}, "mean_difference": -0.975, "mean_absolute_difference_as_percent_of_the_mean_size": 4.2, "mean_absolute_difference_in_changes_between_members_as_percent_of_their_mean_size": 53.6}, "LC-ωPBE-D3(BJ) against ωB97M-V": {"on_each_member's_sign": {"agree": 4, "disagree": 0}, "on_each_pair's_order": {"agree": 5, "disagree": 0, "too_close_to_tell": 1}, "mean_difference": 0.4, "mean_absolute_difference_as_percent_of_the_mean_size": 2.2, "mean_absolute_difference_in_changes_between_members_as_percent_of_their_mean_size": 30.1}, "ωB97M-V in C-PCM against ωB97M-V": {"on_each_member's_sign": {"agree": 4, "disagree": 0}, "on_each_pair's_order": {"agree": 3, "disagree": 0, "too_close_to_tell": 3}, "mean_difference": 20.2, "mean_absolute_difference_as_percent_of_the_mean_size": 26.5, "mean_absolute_difference_in_changes_between_members_as_percent_of_their_mean_size": 65.0}}}, {"quantity": "the path's highest free energy above the separate reactants at 25 °C, in kJ/mol", "methods_and_checks": ["Each cluster is a free molecule, whose name gives the bond that breaks after a dash, or as atoms 1 and 2 of its SMILES, and one step's rate isn't a film's etch rate. The functionals' values are def2-TZVPD single points by PySCF 2.15.1, in SMD water unless another continuum is named, on B3LYP-D4's structures, which a learned potential proposed, and with B3LYP-D4's vibrations. Any CCSD(T) is Psi4 1.11's DLPNO, with MP2's correction to the basis limit and ωB97M-V's solvation. The separate reactants are the cluster alone, and the etchant with its waters, each at 1 mol/L but for water, which is pure. Every method's barrier is along the path whose top is the lowest found by ωB97M-V, though it may start from a minimum beside that path, and every method's highest free energy is on that same path, which needn't be the lowest by the other methods. These calculations missed their check against measurements. ωB97M-V's barriers are 13 kJ/mol (17%) off on average for molecules in water, and order 49 of 53 clearly different pairs rightly, but its differences are about as far off as the measured ones are large. Against films' etch rates it's 27 kJ/mol (30%) off for Si, Ge and their compounds, and 44 (54%) too low for metals' oxides. It orders only 24 of 35 clear pairs of films rightly, and wrongly makes nitride faster than silica in dilute HF, and Ge slower than Si in H₂O₂.", "The etchant's parts start together, and the cost of bringing them together from a dilute bath is left out."], "members": [{"member": "SiF₃–OSiH₃", "ωB97M-V": 66.5, "PBE0-D3(BJ)": 61.6, "r²SCAN-D4": 60.2, "LC-ωPBE-D3(BJ)": 67.1, "ωB97M-V in C-PCM": 87.1}, {"member": "Si(OSiH₃)F₂–OSiH₃", "ωB97M-V": 75.6, "PBE0-D3(BJ)": 75.6, "r²SCAN-D4": 74.2, "LC-ωPBE-D3(BJ)": 79.1, "ωB97M-V in C-PCM": 103.5}, {"member": "Si(OSiH₃)₂F–OSiH₃", "ωB97M-V": 74.7, "PBE0-D3(BJ)": 73.9, "r²SCAN-D4": 74.0, "LC-ωPBE-D3(BJ)": 74.7, "ωB97M-V in C-PCM": 90.7}, {"member": "Si(OSiH₃)₃–OSiH₃", "ωB97M-V": 86.8, "PBE0-D3(BJ)": 87.0, "r²SCAN-D4": 91.3, "LC-ωPBE-D3(BJ)": 84.3, "ωB97M-V in C-PCM": 102.9}], "agreement": {"margin": 4.0, "all methods": {"on_each_member's_sign": {"agree": 4, "disagree": 0}, "on_each_pair's_order": {"agree": 3, "disagree": 0, "too_close_to_tell": 3}}, "PBE0-D3(BJ) against ωB97M-V": {"on_each_member's_sign": {"agree": 4, "disagree": 0}, "on_each_pair's_order": {"agree": 5, "disagree": 0, "too_close_to_tell": 1}, "mean_difference": -1.37, "mean_absolute_difference_as_percent_of_the_mean_size": 1.9, "mean_absolute_difference_in_changes_between_members_as_percent_of_their_mean_size": 26.1}, "r²SCAN-D4 against ωB97M-V": {"on_each_member's_sign": {"agree": 4, "disagree": 0}, "on_each_pair's_order": {"agree": 5, "disagree": 0, "too_close_to_tell": 1}, "mean_difference": -0.975, "mean_absolute_difference_as_percent_of_the_mean_size": 4.2, "mean_absolute_difference_in_changes_between_members_as_percent_of_their_mean_size": 53.6}, "LC-ωPBE-D3(BJ) against ωB97M-V": {"on_each_member's_sign": {"agree": 4, "disagree": 0}, "on_each_pair's_order": {"agree": 5, "disagree": 0, "too_close_to_tell": 1}, "mean_difference": 0.4, "mean_absolute_difference_as_percent_of_the_mean_size": 2.2, "mean_absolute_difference_in_changes_between_members_as_percent_of_their_mean_size": 30.1}, "ωB97M-V in C-PCM against ωB97M-V": {"on_each_member's_sign": {"agree": 4, "disagree": 0}, "on_each_pair's_order": {"agree": 3, "disagree": 0, "too_close_to_tell": 3}, "mean_difference": 20.2, "mean_absolute_difference_as_percent_of_the_mean_size": 26.5, "mean_absolute_difference_in_changes_between_members_as_percent_of_their_mean_size": 65.0}}}]}